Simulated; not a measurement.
{"material": "P6₃mc CdS(10-10) on P2₁/c TaON(11-1)", "family": "junctions of semiconductors and insulators", "design": {"substrate": "TaON", "film": "CdS", "fit": 1}, "method": "One abrupt interface between two stoichiometric slabs in vacuum, at 0 K, with the film strained to the substrate. Indices are on the axes of each space group's standard setting. Each crystal was relaxed beforehand in r²SCAN+rVV10 in VASP. The learned potential PET-MAD ranked its faces and endings, and with D3 chose the arrangement, and but for magnetic metals and some other magnets set the film's thinning and inner displacements and each slab's far face, which DFT holds as they are. r²SCAN+rVV10 in our DFT code (PAW, 480 eV, dipole correction) relaxed up to 6 Å on each side of the interface, and the same atoms of each slab alone, for up to three pairs of endings. The values are those of the pair with the highest work of separation less the cost of its two cuts, which is the potential's less what the bare slabs gain in DFT. Band edges are those of the unstrained bulk crystals in HSE06, plus any spin–orbit shift from r²SCAN in VASP, lined up by the atoms' potentials in each slab's middle, and followed to the interface along any field there.", "check_against_measurements": {"summary": "The valence offsets were compared with published measurements on 103 pairs, whatever face was measured, and the conduction offsets on 40, many of them derived from measured gaps. They were 0.91 and 0.93 eV off (root mean square). Half of the valence offsets were within 0.38 eV, but 19 missed by over 1 eV, and the worst by 3.9 eV. Sorted afterwards, those with a face that is said to be made neutral by a partly filled plane, or with a warning of a field, did no better than predicting no change, and those with a gap of over 6 eV were about 1.2 eV off. The work and the dipole are unchecked. About a fifth of the library was added after this comparison: most of its magnets, ordered alloys and semimetals, every crystal of over 24 atoms, and those with Pr, Nd or a noble gas.", "properties": {"valence offset": {"bar": "missed, with a mean error in a change of 0.92 eV, against a bar of 0.35 and 1.76 for predicting no change", "least_change_taken_as_resolved": "0.95 eV"}, "conduction offset": {"bar": "missed, with a mean error in a change of 0.70 eV, against a bar of 0.35 and 1.42 for predicting no change", "least_change_taken_as_resolved": "0.95 eV"}}}, "warnings": ["Nothing tests how far the two crystals would react in time, or whether this interface could be grown. Other faces, endings or oxygen contents can give very different values."], "substrate": {"formula": "TaON", "space_group": "P2_1/c", "lattice_lengths_A": [4.957, 5.031, 5.174], "face": "(11-1)", "cells_in_the_ending": 1, "outer_planes_before_relaxing": "O, N₂ at 0.4 Å, Ta₂O at 1.0 Å, Ta₂O at 1.4 Å", "on_the_relaxed_bare_face": "each element's outermost atom lies at a depth of 0.0 Å for O, 0.3 Å for N and 0.8 Å for Ta", "hse06_gap_eV": 3.08, "r2scan_rvv10_gap_without_spin_orbit_coupling_eV": 2.31, "spin_orbit_coupling_included": true, "bare_ionisation_energy_eV": 7.29, "bare_electron_affinity_eV": 4.21}, "film": {"formula": "CdS", "space_group": "P6_3mc", "lattice_lengths_A": [4.149, 4.149, 6.761], "face": "(10-10)", "cells_in_the_ending": 1, "outer_planes_before_relaxing": "CdS, CdS at 1.2 Å", "on_the_relaxed_bare_face": "each element's outermost atom lies at a depth of 0.0 Å for S and 0.7 Å for Cd", "note": "The lattice lengths are the unstrained crystal's, and the bare levels the strained film's.", "hse06_gap_eV": 2.19, "r2scan_rvv10_gap_without_spin_orbit_coupling_eV": 1.59, "spin_orbit_coupling_included": true, "bare_ionisation_energy_eV": 6.72, "bare_electron_affinity_eV": 4.53}, "fit": "3 cells of CdS(10-10) on 2 of TaON(11-1), with [0001] along [101], in 83.0 Å² and 216 atoms; the film is strained by +2.3% and −3.5% in the plane and +0.6% along its normal", "values": {"valence_offset_eV": 0.82, "conduction_offset_eV": -0.07, "work_of_separation_J_per_m2": 0.82, "shortest_distance_across_A": 2.32, "interface_dipole_eV": 0.25, "alignment": "between types I and II, as the two conduction edges are nearly level"}, "standard_errors": {}, "definitions": {"valence_offset_eV": "The film's valence edge less the substrate's.", "conduction_offset_eV": "The film's conduction edge less the substrate's.", "work_of_separation_J_per_m2": "The energy to part the interface into two relaxed slabs, with the film still strained.", "shortest_distance_across_A": "The shortest distance between an atom of the substrate and one of the film.", "interface_dipole_eV": "How far joining raises the film's levels against the substrate's, from where a common vacuum level puts them."}, "search": ["the learned potential PET-MAD, with D3's dispersion, relaxed 32 placings, and has a work of separation of 0.82 J/m² for this one", "TaON ends, before relaxing and in one cell of its face, in O, N₂ at 0.4 Å, Ta₂O at 1.0 Å, Ta₂O at 1.4 Å", "CdS ends, before relaxing and in one cell of its face, in CdS, CdS at 1.2 Å"], "other_endings": [], "bonding": "shortest distance across 2.32 Å (Cd–N, the film's atom first); contacts within 1.17 times their covalent radii and 0.7 Å of both atoms' shortest: Cd–N 2.4 per nm² at 2.32–2.33 Å, Cd–O 1.2 per nm² at 2.35 Å, S–Ta 3.6 per nm² at 2.60–2.92 Å", "structure": {"cell_A": [[6.544, 0.0, 0.0], [-0.336, 12.689, 0.0], [0.0, 0.0, 51.84]], "symbols": "O N N Ta O Ta Ta O Ta N N O O N N Ta O Ta Ta O Ta N N O O N N Ta O Ta Ta O Ta N N O O N N Ta O Ta Ta O Ta N N O O N N Ta O Ta Ta O Ta N N O O N N Ta O Ta Ta O Ta N N O O N N Ta O Ta Ta O Ta N N O O N N Ta O Ta Ta O Ta N N O O N N Ta O Ta Ta O Ta N N O O N N Ta O Ta Ta O Ta N N O O N N Ta O Ta Ta O Ta N N O O N N Ta O Ta Ta O Ta N N O Cd S Cd S Cd S Cd S Cd S Cd S Cd S Cd S Cd S Cd S Cd S Cd S Cd S Cd S Cd S Cd S Cd S Cd S Cd S Cd S Cd S Cd S Cd S Cd S Cd S Cd S Cd S Cd S Cd S Cd S Cd S Cd S Cd S Cd S Cd S Cd S", "substrate_atoms": 144, "positions_from_the_learned_potential_A": [[4.09, 2.14, 6.65], [1.19, 1.32, 6.95], [5.75, 4.39, 6.99], [5.87, 2.36, 7.42], [5.66, 0.14, 7.4], [4.27, 5.79, 7.66], [0.93, 5.06, 7.96], [2.9, 4.21, 7.7], [2.66, 2.19, 7.99], [3.01, 0.14, 8.43], [0.81, 3.15, 8.67], [4.77, 2.34, 9.01], [3.97, 6.03, 9.59], [1.28, 5.36, 9.98], [2.56, 2.02, 10.16], [5.97, 6.26, 10.47], [5.7, 4.27, 10.68], [1.18, 3.4, 10.71], [4.4, 2.72, 10.94], [6.41, 1.86, 11.02], [2.67, 6.25, 11.21], [3.02, 4.14, 11.46], [4.26, 0.79, 11.69], [1.55, 0.07, 12.02], [0.88, 3.72, 12.7], [4.73, 3.01, 13.03], [2.52, 6.0, 13.26], [2.87, 3.9, 13.52], [2.6, 1.92, 13.75], [4.59, 1.08, 13.79], [1.28, 0.36, 13.99], [6.38, 5.86, 14.04], [6.11, 3.89, 14.27], [6.45, 1.78, 14.52], [4.24, 4.77, 14.75], [1.55, 4.06, 15.09], [4.32, 1.37, 15.76], [1.63, 0.65, 16.09], [5.96, 3.65, 16.33], [6.31, 1.54, 16.58], [2.6, 5.91, 16.81], [4.59, 5.07, 16.86], [1.28, 4.35, 17.06], [3.27, 3.51, 17.1], [3.0, 1.53, 17.33], [-0.09, 5.77, 17.59], [1.14, 2.42, 17.82], [4.99, 1.71, 18.15], [4.32, 5.36, 18.83], [1.61, 4.63, 19.15], [2.86, 1.28, 19.4], [6.31, 5.52, 19.63], [6.03, 3.55, 19.84], [1.47, 2.7, 19.93], [4.72, 2.03, 20.14], [0.18, 1.15, 20.18], [2.98, 5.52, 20.36], [3.31, 3.42, 20.63], [4.61, 0.06, 20.9], [4.97, 5.66, 21.19], [1.16, 3.07, 21.88], [5.04, 2.33, 22.21], [2.85, 5.34, 22.4], [3.18, 3.22, 22.73], [2.94, 1.19, 23.07], [4.94, 0.4, 22.88], [4.7, 5.98, 23.08], [0.16, 5.26, 23.33], [-0.01, 3.13, 23.56], [0.13, 1.11, 23.76], [4.61, 4.14, 23.89], [1.92, 3.34, 24.21], [0.65, 8.49, 6.65], [4.29, 7.66, 6.95], [2.31, 10.73, 6.99], [2.43, 8.7, 7.42], [2.22, 6.48, 7.4], [0.83, 12.13, 7.66], [4.04, 11.41, 7.96], [6.0, 10.56, 7.7], [5.76, 8.53, 7.99], [6.11, 6.49, 8.43], [3.91, 9.5, 8.67], [1.33, 8.69, 9.01], [0.53, 12.38, 9.59], [4.39, 11.71, 9.98], [5.67, 8.36, 10.16], [2.53, 12.61, 10.47], [2.26, 10.62, 10.68], [4.28, 9.74, 10.71], [0.96, 9.07, 10.94], [2.97, 8.21, 11.02], [5.77, 12.59, 11.21], [6.12, 10.48, 11.46], [0.82, 7.13, 11.69], [4.66, 6.42, 12.02], [3.98, 10.06, 12.7], [1.29, 9.35, 13.03], [5.63, 12.35, 13.26], [5.97, 10.24, 13.52], [5.7, 8.26, 13.75], [1.15, 7.42, 13.79], [4.39, 6.7, 13.99], [2.94, 12.21, 14.04], [2.67, 10.23, 14.27], [3.01, 8.12, 14.52], [0.8, 11.12, 14.75], [4.66, 10.41, 15.09], [0.88, 7.71, 15.76], [4.73, 7.0, 16.09], [2.52, 9.99, 16.33], [2.87, 7.89, 16.58], [5.7, 12.25, 16.81], [1.15, 11.41, 16.86], [4.39, 10.69, 17.06], [-0.17, 9.85, 17.1], [6.11, 7.88, 17.33], [3.01, 12.11, 17.59], [4.24, 8.76, 17.82], [1.55, 8.05, 18.15], [0.88, 11.7, 18.83], [4.73, 10.99, 19.17], [5.95, 7.64, 19.38], [2.86, 11.86, 19.66], [2.55, 9.9, 19.8], [4.57, 9.06, 19.89], [1.26, 8.35, 20.13], [3.28, 7.51, 20.18], [6.15, 11.85, 20.42], [-0.12, 9.74, 20.69], [1.13, 6.39, 20.86], [1.59, 12.06, 21.3], [4.14, 9.6, 21.79], [1.67, 8.54, 22.18], [5.99, 11.62, 22.48], [-0.18, 9.55, 22.8], [5.97, 7.56, 22.8], [1.47, 6.7, 22.96], [1.22, 12.35, 23.33], [3.39, 11.72, 23.76], [3.12, 9.42, 23.38], [3.3, 7.41, 23.86], [1.36, 10.36, 23.77], [4.97, 9.58, 24.19], [1.23, 11.81, 44.44], [3.51, 11.8, 45.19], [4.34, 1.24, 43.95], [0.37, 1.2, 43.79], [0.89, 9.68, 41.36], [3.42, 9.66, 41.46], [4.05, 11.8, 40.24], [0.04, 11.78, 40.25], [0.78, 11.8, 37.82], [3.31, 11.77, 37.82], [4.33, 1.23, 36.63], [0.32, 1.2, 36.63], [0.83, 9.69, 34.21], [3.37, 9.66, 34.2], [4.05, 11.8, 33.01], [0.04, 11.78, 33.02], [0.78, 11.8, 30.6], [3.31, 11.77, 30.59], [4.29, 1.22, 29.35], [0.28, 1.2, 29.5], [0.87, 9.65, 26.87], [3.42, 9.66, 27.02], [4.3, 11.72, 25.94], [0.26, 11.88, 25.86], [1.34, 7.58, 44.44], [3.63, 7.57, 45.19], [4.12, 9.7, 43.95], [0.15, 9.66, 43.79], [1.0, 5.45, 41.36], [3.53, 5.43, 41.46], [4.16, 7.57, 40.24], [0.15, 7.55, 40.25], [0.89, 7.57, 37.82], [3.43, 7.54, 37.82], [4.1, 9.68, 36.63], [0.1, 9.66, 36.63], [0.94, 5.46, 34.21], [3.48, 5.43, 34.2], [4.16, 7.57, 33.01], [0.15, 7.55, 33.02], [0.89, 7.57, 30.6], [3.43, 7.54, 30.59], [4.16, 9.68, 29.45], [0.15, 9.66, 29.34], [0.86, 5.44, 26.99], [3.4, 5.62, 27.1], [4.43, 7.64, 25.9], [0.41, 7.46, 25.6], [1.45, 3.35, 44.44], [3.74, 3.34, 45.19], [4.23, 5.47, 43.95], [0.26, 5.43, 43.79], [1.11, 1.23, 41.36], [3.64, 1.21, 41.46], [4.27, 3.34, 40.24], [0.26, 3.32, 40.25], [1.0, 3.34, 37.82], [3.54, 3.31, 37.82], [4.21, 5.45, 36.63], [0.21, 5.43, 36.63], [1.06, 1.23, 34.21], [3.59, 1.2, 34.2], [4.27, 3.34, 33.01], [0.26, 3.32, 33.02], [1.0, 3.34, 30.6], [3.54, 3.31, 30.59], [4.23, 5.44, 29.45], [0.21, 5.44, 29.44], [1.0, 1.31, 27.09], [3.54, 1.15, 26.93], [3.79, 3.46, 25.95], [6.41, 3.31, 26.13]], "relaxed_positions_A": [[4.09, 2.14, 6.65], [1.19, 1.32, 6.95], [5.75, 4.39, 6.99], [5.87, 2.36, 7.42], [5.66, 0.14, 7.4], [4.27, 5.79, 7.66], [0.93, 5.06, 7.96], [2.9, 4.21, 7.7], [2.66, 2.19, 7.99], [3.01, 0.14, 8.43], [0.81, 3.15, 8.67], [4.77, 2.34, 9.01], [3.97, 6.03, 9.59], [1.28, 5.36, 9.98], [2.56, 2.02, 10.16], [5.97, 6.26, 10.47], [5.7, 4.27, 10.68], [1.18, 3.4, 10.71], [4.4, 2.72, 10.94], [6.41, 1.86, 11.02], [2.67, 6.25, 11.21], [3.02, 4.14, 11.46], [4.26, 0.79, 11.69], [1.55, 0.07, 12.02], [0.88, 3.72, 12.7], [4.73, 3.01, 13.03], [2.52, 6.0, 13.26], [2.87, 3.9, 13.52], [2.6, 1.92, 13.75], [4.59, 1.08, 13.79], [1.28, 0.36, 13.99], [6.38, 5.86, 14.04], [6.11, 3.89, 14.27], [6.45, 1.78, 14.52], [4.24, 4.77, 14.75], [1.55, 4.06, 15.09], [4.32, 1.37, 15.76], [1.63, 0.65, 16.09], [5.96, 3.65, 16.33], [6.31, 1.54, 16.58], [2.6, 5.91, 16.81], [4.59, 5.07, 16.86], [1.28, 4.35, 17.06], [3.27, 3.51, 17.1], [3.0, 1.53, 17.33], [-0.09, 5.77, 17.59], [1.14, 2.42, 17.82], [4.99, 1.71, 18.15], [4.32, 5.36, 18.83], [1.62, 4.64, 19.14], [2.86, 1.28, 19.4], [6.31, 5.52, 19.63], [6.02, 3.55, 19.84], [1.47, 2.71, 19.92], [4.72, 2.03, 20.15], [0.18, 1.15, 20.19], [2.98, 5.52, 20.36], [3.31, 3.43, 20.62], [4.61, 0.05, 20.91], [4.98, 5.66, 21.19], [1.16, 3.08, 21.87], [5.03, 2.35, 22.21], [2.85, 5.34, 22.41], [3.17, 3.23, 22.73], [2.94, 1.18, 23.05], [4.93, 0.39, 22.86], [4.7, 5.98, 23.09], [0.16, 5.26, 23.32], [-0.01, 3.12, 23.56], [0.12, 1.12, 23.73], [4.61, 4.14, 23.91], [1.92, 3.32, 24.2], [0.65, 8.49, 6.65], [4.29, 7.66, 6.95], [2.31, 10.73, 6.99], [2.43, 8.7, 7.42], [2.22, 6.48, 7.4], [0.83, 12.13, 7.66], [4.04, 11.41, 7.96], [6.0, 10.56, 7.7], [5.76, 8.53, 7.99], [6.11, 6.49, 8.43], [3.91, 9.5, 8.67], [1.33, 8.69, 9.01], [0.53, 12.38, 9.59], [4.39, 11.71, 9.98], [5.67, 8.36, 10.16], [2.53, 12.61, 10.47], [2.26, 10.62, 10.68], [4.28, 9.74, 10.71], [0.96, 9.07, 10.94], [2.97, 8.21, 11.02], [5.77, 12.59, 11.21], [6.12, 10.48, 11.46], [0.82, 7.13, 11.69], [4.66, 6.42, 12.02], [3.98, 10.06, 12.7], [1.29, 9.35, 13.03], [5.63, 12.35, 13.26], [5.97, 10.24, 13.52], [5.7, 8.26, 13.75], [1.15, 7.42, 13.79], [4.39, 6.7, 13.99], [2.94, 12.21, 14.04], [2.67, 10.23, 14.27], [3.01, 8.12, 14.52], [0.8, 11.12, 14.75], [4.66, 10.41, 15.09], [0.88, 7.71, 15.76], [4.73, 7.0, 16.09], [2.52, 9.99, 16.33], [2.87, 7.89, 16.58], [5.7, 12.25, 16.81], [1.15, 11.41, 16.86], [4.39, 10.69, 17.06], [-0.17, 9.85, 17.1], [6.11, 7.88, 17.33], [3.01, 12.11, 17.59], [4.24, 8.76, 17.82], [1.55, 8.05, 18.15], [0.88, 11.7, 18.83], [4.74, 11.01, 19.17], [5.96, 7.64, 19.38], [2.86, 11.88, 19.66], [2.56, 9.9, 19.81], [4.58, 9.06, 19.88], [1.27, 8.34, 20.13], [3.28, 7.51, 20.17], [6.15, 11.85, 20.42], [-0.11, 9.75, 20.68], [1.13, 6.39, 20.88], [1.59, 12.05, 21.29], [4.19, 9.56, 21.8], [1.67, 8.54, 22.18], [5.99, 11.62, 22.49], [-0.19, 9.55, 22.78], [5.97, 7.55, 22.78], [1.46, 6.7, 22.97], [1.22, 12.34, 23.32], [3.4, 11.72, 23.76], [3.13, 9.41, 23.38], [3.31, 7.4, 23.87], [1.37, 10.36, 23.77], [4.98, 9.58, 24.19], [1.22, 11.8, 44.47], [3.51, 11.79, 45.22], [4.34, 1.23, 43.98], [0.36, 1.19, 43.82], [0.88, 9.68, 41.38], [3.41, 9.66, 41.49], [4.04, 11.79, 40.27], [0.04, 11.77, 40.27], [0.77, 11.8, 37.85], [3.31, 11.77, 37.84], [4.32, 1.22, 36.65], [0.32, 1.2, 36.66], [0.83, 9.68, 34.24], [3.36, 9.65, 34.23], [4.04, 11.79, 33.04], [0.04, 11.77, 33.05], [0.77, 11.8, 30.62], [3.31, 11.77, 30.61], [4.29, 1.22, 29.38], [0.28, 1.2, 29.51], [0.88, 9.64, 26.86], [3.43, 9.65, 27.04], [4.3, 11.71, 25.93], [0.26, 11.88, 25.86], [1.33, 7.57, 44.47], [3.62, 7.56, 45.22], [4.11, 9.69, 43.98], [0.14, 9.65, 43.82], [0.99, 5.45, 41.38], [3.52, 5.43, 41.49], [4.15, 7.56, 40.27], [0.15, 7.54, 40.27], [0.88, 7.57, 37.85], [3.42, 7.54, 37.84], [4.1, 9.68, 36.65], [0.09, 9.66, 36.66], [0.94, 5.45, 34.24], [3.48, 5.42, 34.23], [4.15, 7.56, 33.04], [0.15, 7.54, 33.05], [0.88, 7.57, 30.62], [3.42, 7.54, 30.61], [4.16, 9.67, 29.49], [0.15, 9.65, 29.34], [0.88, 5.45, 27.03], [3.41, 5.61, 27.12], [4.43, 7.63, 25.91], [0.41, 7.44, 25.59], [1.44, 3.34, 44.47], [3.73, 3.33, 45.22], [4.22, 5.46, 43.98], [0.25, 5.42, 43.82], [1.1, 1.22, 41.38], [3.64, 1.2, 41.49], [4.26, 3.33, 40.27], [0.26, 3.31, 40.27], [0.99, 3.34, 37.85], [3.53, 3.31, 37.84], [4.21, 5.45, 36.65], [0.2, 5.43, 36.66], [1.05, 1.22, 34.24], [3.59, 1.19, 34.23], [4.26, 3.33, 33.04], [0.26, 3.31, 33.05], [0.99, 3.34, 30.62], [3.53, 3.31, 30.61], [4.23, 5.44, 29.48], [0.2, 5.44, 29.47], [1.01, 1.31, 27.11], [3.55, 1.14, 26.94], [3.83, 3.45, 25.98], [6.43, 3.31, 26.15]], "largest_force_eV_per_A": 0.016}, "run_times": ["structure search with the learned potential PET-MAD and D3 (216 atoms): 336 s on 16 vCPUs (Intel Xeon).", "r²SCAN+rVV10 potentials and edges of a bulk crystal in our DFT code, 2 runs (4 to 12 atoms): 5 to 6 s each on 16 vCPUs (AMD EPYC, Intel Xeon).", "HSE06 band edges of a bulk crystal in our DFT code, 2 runs (4 to 12 atoms): 8 to 23 s each on 16 vCPUs (AMD EPYC, Intel Xeon).", "r²SCAN+rVV10 relaxation of a slab in our DFT code, 3 runs (72 to 216 atoms): 47 to 678 s each on 16 vCPUs (AMD EPYC).", "r²SCAN+rVV10 single point of a slab in our DFT code, 3 runs (72 to 216 atoms): 42 to 441 s each on 16 vCPUs (AMD EPYC)."]}